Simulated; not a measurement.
{"formula": "Ba4ScIr3O12", "space_group": "R-3m", "property": "orbital make-up of the electronic states", "method": {"name": "r²SCAN, with Löwdin's projections of the states", "program": "our DFT code", "known_error": "In our tests on 61 crystals, our DFT code and VASP agreed within 0.05 eV on a centre and 1 point on a share nine times in ten, but another choice of orbitals often changes a share by 10 to 60% of itself, and typically moves a centre by 0.1 eV, or by 0.3 for an early metal's d and 0.7 for a metal's p."}, "notes": ["Our DFT code projects the states on free atoms' orbitals, made orthogonal by Löwdin's method, and our own script averages over energy, so counts and shares are approximate.", "A shell's centre is the mean energy of the middle 80% of its filled states, over all its element's atoms, and its marks are the means around their 10% and 90% points. Its count includes its share of the bonds, so a formally empty shell has one too.", "What a shell has below the lowest energy that is counted, as in the 2s bands of N, O and F, is left out, so its count can be short.", "Energies are from the Fermi level, and states are counted down to −12 eV, or −17 for Ba 5p. A shell may have gaps between its marks, so its centre is a mean and needn't be a level. Weight in a distant band can pull a mark far out, and the centre too.", "Densities of states are of both spins, and are converged to about 5%, except beside narrow peaks and in dips. Those at the Fermi level are averaged over about 0.1 eV, so beside a steep edge they take in its tail.", "The rest of the states lies in shells that aren't named, such as most elements' outer s, or in no orbital, as between the atoms. Most metals' empty p shells aren't projected on, so their neighbours' counts and shares take in part of that weight.", "The empty d shell of Ba is projected on for the shares, and not for the counts.", "The d shells of Ba and Sc are wide enough to take in part of the neighbours' states, so their weight in the filled states and at the Fermi level can be too high.", "These states are calculated without spin–orbit coupling, which would split Ba 5p and Ir 5d.", "The remaining notes are on the crystal's structure and ground state.", "Without a U, r²SCAN can turn an insulating oxide or halide with moments into a metal.", "The magnetic orders were compared without spin–orbit coupling, which is strong on Ir, and can change which is lowest.", "r²SCAN can give a metal moments that are too large, or that the real one lacks, and can choose the wrong order."], "caution": "The crystal's structure or ground state is in some doubt; see the notes after the results.", "structure": {"cell": {"a": 5.798, "c": 28.837}, "sites": [["Ba", "6c", 0, 0, 0.1265], ["Ba", "6c", 0, 0, 0.2889], ["Sc", "3a", 0, 0, 0], ["Ir", "3b", 0, 0, 0.5], ["Ir", "6c", 0, 0, 0.4122], ["O", "18h", 0.1579, 0.8421, 0.4566], ["O", "18h", 0.1621, 0.8379, 0.6256]], "relaxed_in": "r²SCAN", "starting_structure": "a guess, made by putting other elements into another crystal's structure, and relaxing or resizing it with learned potentials"}, "values": {"filled_shells": {"Ba 5p": {"electrons_per_atom": 5.9, "centre_eV": -12.09, "lower_mark_eV": -12.5, "upper_mark_eV": -10.9}, "Sc 3d": {"electrons_per_atom": 1.3, "centre_eV": -3.88, "lower_mark_eV": -6.4, "upper_mark_eV": -1.2}, "Ir 5d": {"electrons_per_atom": 6.6, "centre_eV": -4.23, "lower_mark_eV": -7.1, "upper_mark_eV": -0.4}, "O 2p": {"electrons_per_atom": 5.0, "centre_eV": -3.82, "lower_mark_eV": -6.5, "upper_mark_eV": -1.5}}, "states_at_the_fermi_level_per_eV_per_atom": 0.38, "mean_states_per_eV_per_atom_in_ranges_from_the_fermi_level": {"−1.5 to 0 eV": 0.4, "−0.3 to 0 eV": 0.45, "0 to 0.3 eV": 0.27, "0 to 1.5 eV": 0.13}, "shares_at_the_fermi_level_percent": {"Ir 5d": 50, "O 2p": 44, "Ba 5d": 3, "Sc 3d": 1, "the rest": 2}, "states_at_the_fermi_level_per_eV_per_atom_of_its_element": {"Ba 5d": 0.067, "Sc 3d": 0.046, "Ir 5d": 1.28, "O 2p": 0.28}}, "ground_state": {"method": "r²SCAN", "program": "our DFT code", "energy_above_hull_meV_per_atom": 0, "magnetic_order": "antiferromagnetic"}, "notes_on_the_results": {"notes": ["Within 1.5 eV of the Fermi level the density of states, per eV and atom and averaged over about 0.1 eV, is highest (0.58) at −0.45 eV. It stays above half of that from −1.23 to +0.13 eV. Within 1.5 eV of the Fermi level it is lowest (0.000) at the upper end of that range.", "The remaining notes are on the crystal's structure and ground state.", "The Ir ions lie on a symmetry axis and, by a rough count from the net moment, may have their d level partly filled. Uniform strains that split it led to no clearly lower state, but no run started from a Jahn–Teller distortion that alternates from ion to ion. So r²SCAN could have missed a gap that needs such a distortion, or an order of the orbitals or charges."]}, "run_times": {"this_property": ["Our DFT code, r²SCAN single point with density of states, 2 runs (40 atoms, 7×7×7 k-mesh, 13×13×13 k-mesh for the density of states, spin-polarised): 6.7 to 8.9 min each on 16 vCPUs (AMD EPYC).", "Of these, the runs added for the analysis of the shells (methods run: r²SCAN) used 2.4 vCPU-hours.", "Of these, the runs added for the analysis of the Fermi level (methods run: r²SCAN) used 1.8 vCPU-hours.", "A calculation may also rest on runs that weren't added for it."]}}